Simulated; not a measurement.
{"formula": "Zr4RuBi2", "space_group": "I4/mcm", "property": "magnetic ground state among collinear orders", "method": {"name": "r²SCAN", "program": "dft", "known_error": "On metals with no moment on V to Ni or in an f shell in our tests, it told rightly whether a magnet has a net moment or is an antiferromagnet in 4 of 7, gave moments to 7 of 18 that have no magnetic order, and made weak magnets' moments several times too large. Its competing phases and elements may have used any of our builds. Put on one zero, their energies agreed within 0.13 meV per atom in nine of ten, but about one magnetic run in fifty ended in another state."}, "notes": ["The moments are spins alone, and a site's is that within a sphere whose radius is about 0.4 of its atom's shortest bond.", "The values with spin–orbit coupling rest on a further run, with no atom moved and the spins started along c. All the others leave it out."], "caution": "Some of these results are doubtful; see the notes after them.", "values": {"magnetic_order": "ferromagnetic", "kind_of_order_is_decided_in_this_method": false, "net_moment_μB_per_formula_unit": 0.91, "magnetisation_T": 0.063, "site_moments_μB": {"Zr": 0.12, "Ru": 0.09}, "spin_polarisation_at_fermi_level_percent": -51, "with_spin_orbit": {"net_spin_moment_μB_per_formula_unit": 0.96}, "without_it_on_the_same_k_points": {"net_spin_moment_μB_per_formula_unit": 1.01}, "list_of_orders": [{"order": "parallel spins", "energy_meV_per_magnetic_atom": 0}, {"order": "no moments", "energy_meV_per_magnetic_atom": 2.0}]}, "structure": {"cell": {"a": 11.136, "c": 5.462}, "sites": [["Zr", "16k", 0.0831, 0.2002, 0], ["Ru", "4a", 0, 0, 0.25], ["Bi", "8h", 0.1412, 0.6412, 0]], "relaxed_in": "r²SCAN", "starting_structure": "a guess, made by putting other elements into a structure that a learned potential had relaxed, and scaling its cell"}, "ground_state": {"method": "r²SCAN", "program": "dft", "energy_above_hull_meV_per_atom": 49}, "notes_on_the_results": {"notes": ["By their coarse meshes of k-points, the list's energies can be several meV off.", "The polarisation is averaged over about 0.1 eV, and is negative since it favours the minority spin.", "The magnetic order is undecided, since the lowest states are too close to rank with confidence. One of them has no moments, and the values are for another. DFT often gives a metal weak moments that the real one lacks, so this one's may not be real.", "This is the lowest state found from seven collinear starts. The list's distances and energies, per Zr or Ru atom, are from rougher runs with fewer k-points, on the structure relaxed from parallel spins. With the two compared states relaxed and with the full k-points, the best other state lies 1.4 meV per Zr or Ru atom higher."]}}